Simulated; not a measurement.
{"series": "Wet etching by H₂O₂ with NH₃, as an oxidant, with 3 further water molecules: Si–H, with SiH₃ or OSiH₃ on the centre", "what_changes": "the number of OSiH₃ groups on the centre", "about": "These values are gathered from the members' own records, and the series may have further members that aren't given here. A pair of members is compared in the methods that have both. The methods disagree on it if two put it in opposite orders, each by more than any stated margin, and it's otherwise too close to tell if one is within that margin. Signs are counted likewise. A percentage is null where the mean size is within the margin. Agreement between methods doesn't show that they're right.", "quantities": [{"quantity": "the free-energy barrier at 25 °C, in kJ/mol, as the largest rise from the separate reactants, their complex or an intermediate", "methods_and_checks": ["Each cluster is a free molecule, whose name gives the bond that breaks after a dash, or as atoms 1 and 2 of its SMILES, and one step's rate isn't a film's etch rate. The functionals' values are def2-TZVPD single points by PySCF 2.15.1, in SMD water unless another continuum is named, on B3LYP-D4's structures, which a learned potential proposed, and with B3LYP-D4's vibrations. Any CCSD(T) is Psi4 1.11's DLPNO, with MP2's correction to the basis limit and ωB97M-V's solvation. The separate reactants are the cluster alone, and the etchant with its waters, each at 1 mol/L but for water, which is pure. Every method's barrier is along the path whose top is the lowest found by ωB97M-V, though it may start from a minimum beside that path, and every method's highest free energy is on that same path, which needn't be the lowest by the other methods. These calculations missed their check against measurements. ωB97M-V's barriers are 13 kJ/mol (17%) off on average for molecules in water, and order 49 of 53 clearly different pairs rightly, but its differences are about as far off as the measured ones are large. Against films' etch rates it's 27 kJ/mol (30%) off for Si, Ge and their compounds, and 44 (54%) too low for metals' oxides. It orders only 24 of 35 clear pairs of films rightly, and wrongly makes nitride faster than silica in dilute HF, and Ge slower than Si in H₂O₂.", "In our oxidations by peroxides, ωB97M-V is on average 14 kJ/mol (about 12% of the barrier) above CCSD(T) at 100 highest saddles whose O–O is over 1.7 Å, by up to 49, but on average level with it at 292 shorter ones. So a barrier with a long O–O is probably too high, and its choice between two mechanisms with unlike O–O lengths is unreliable.", "The products' complex is the lowest oxidised form that was found, which may lie further steps beyond the last saddle.", "The etchant's parts start together, and the cost of bringing them together from a dilute bath is left out."], "members": [{"member": "Si(SiH₃)₃–H", "note": "Oxidation in several steps. Its zero leaves out the coming together of NH₃ and H₂O₂ from a dilute bath, whose free energy is +3 kJ/mol by ωB97M-V at 1 mol/L, from three waters round each.", "ωB97M-V": 128.3, "PBE0-D3(BJ)": 109.4, "r²SCAN-D4": 76.9, "LC-ωPBE-D3(BJ)": 151.4, "ωB97M-V in C-PCM": 129.8}, {"member": "Si(OSiH₃)(SiH₃)₂–H", "note": "Oxidation in several steps. Its zero leaves out the coming together of NH₃ and H₂O₂ from a dilute bath, whose free energy is +3 kJ/mol by ωB97M-V at 1 mol/L, from three waters round each.", "ωB97M-V": 82.5, "PBE0-D3(BJ)": 65.8, "r²SCAN-D4": 32.1, "LC-ωPBE-D3(BJ)": 102.2, "ωB97M-V in C-PCM": 83.8}, {"member": "Si(OSiH₃)₂(SiH₃)–H", "note": "Oxidation in several steps. Its zero leaves out the coming together of NH₃ and H₂O₂ from a dilute bath, whose free energy is +3 kJ/mol by ωB97M-V at 1 mol/L, from three waters round each.", "ωB97M-V": 82.8, "PBE0-D3(BJ)": 61.4, "r²SCAN-D4": 31.8, "LC-ωPBE-D3(BJ)": 102.0, "ωB97M-V in C-PCM": 89.4}, {"member": "Si(OSiH₃)₃–H", "note": "Oxidation in several steps. Its zero leaves out the coming together of NH₃ and H₂O₂ from a dilute bath, whose free energy is +3 kJ/mol by ωB97M-V at 1 mol/L, from three waters round each.", "ωB97M-V": 91.0, "PBE0-D3(BJ)": 75.3, "r²SCAN-D4": 59.7, "LC-ωPBE-D3(BJ)": 109.7, "ωB97M-V in C-PCM": 92.7}], "agreement": {"margin": 4.0, "all methods": {"on_each_member's_sign": {"agree": 4, "disagree": 0}, "on_each_pair's_order": {"agree": 4, "disagree": 1, "too_close_to_tell": 1}}, "PBE0-D3(BJ) against ωB97M-V": {"on_each_member's_sign": {"agree": 4, "disagree": 0}, "on_each_pair's_order": {"agree": 5, "disagree": 0, "too_close_to_tell": 1}, "mean_difference": -18.2, "mean_absolute_difference_as_percent_of_the_mean_size": 18.9, "mean_absolute_difference_in_changes_between_members_as_percent_of_their_mean_size": 13.3}, "r²SCAN-D4 against ωB97M-V": {"on_each_member's_sign": {"agree": 4, "disagree": 0}, "on_each_pair's_order": {"agree": 5, "disagree": 0, "too_close_to_tell": 1}, "mean_difference": -46.0, "mean_absolute_difference_as_percent_of_the_mean_size": 47.9, "mean_absolute_difference_in_changes_between_members_as_percent_of_their_mean_size": 41.8}, "LC-ωPBE-D3(BJ) against ωB97M-V": {"on_each_member's_sign": {"agree": 4, "disagree": 0}, "on_each_pair's_order": {"agree": 5, "disagree": 0, "too_close_to_tell": 1}, "mean_difference": 20.2, "mean_absolute_difference_as_percent_of_the_mean_size": 21.0, "mean_absolute_difference_in_changes_between_members_as_percent_of_their_mean_size": 9.4}, "ωB97M-V in C-PCM against ωB97M-V": {"on_each_member's_sign": {"agree": 4, "disagree": 0}, "on_each_pair's_order": {"agree": 4, "disagree": 0, "too_close_to_tell": 2}, "mean_difference": 2.78, "mean_absolute_difference_as_percent_of_the_mean_size": 2.9, "mean_absolute_difference_in_changes_between_members_as_percent_of_their_mean_size": 11.1}}}, {"quantity": "the path's highest free energy above the separate reactants at 25 °C, in kJ/mol", "methods_and_checks": ["Each cluster is a free molecule, whose name gives the bond that breaks after a dash, or as atoms 1 and 2 of its SMILES, and one step's rate isn't a film's etch rate. The functionals' values are def2-TZVPD single points by PySCF 2.15.1, in SMD water unless another continuum is named, on B3LYP-D4's structures, which a learned potential proposed, and with B3LYP-D4's vibrations. Any CCSD(T) is Psi4 1.11's DLPNO, with MP2's correction to the basis limit and ωB97M-V's solvation. The separate reactants are the cluster alone, and the etchant with its waters, each at 1 mol/L but for water, which is pure. Every method's barrier is along the path whose top is the lowest found by ωB97M-V, though it may start from a minimum beside that path, and every method's highest free energy is on that same path, which needn't be the lowest by the other methods. These calculations missed their check against measurements. ωB97M-V's barriers are 13 kJ/mol (17%) off on average for molecules in water, and order 49 of 53 clearly different pairs rightly, but its differences are about as far off as the measured ones are large. Against films' etch rates it's 27 kJ/mol (30%) off for Si, Ge and their compounds, and 44 (54%) too low for metals' oxides. It orders only 24 of 35 clear pairs of films rightly, and wrongly makes nitride faster than silica in dilute HF, and Ge slower than Si in H₂O₂.", "In our oxidations by peroxides, ωB97M-V is on average 14 kJ/mol (about 12% of the barrier) above CCSD(T) at 100 highest saddles whose O–O is over 1.7 Å, by up to 49, but on average level with it at 292 shorter ones. So a barrier with a long O–O is probably too high, and its choice between two mechanisms with unlike O–O lengths is unreliable.", "The products' complex is the lowest oxidised form that was found, which may lie further steps beyond the last saddle.", "The etchant's parts start together, and the cost of bringing them together from a dilute bath is left out."], "members": [{"member": "Si(SiH₃)₃–H", "ωB97M-V": 128.3, "PBE0-D3(BJ)": 109.4, "r²SCAN-D4": 76.9, "LC-ωPBE-D3(BJ)": 151.4, "ωB97M-V in C-PCM": 129.8}, {"member": "Si(OSiH₃)(SiH₃)₂–H", "ωB97M-V": 82.5, "PBE0-D3(BJ)": 65.8, "r²SCAN-D4": 32.1, "LC-ωPBE-D3(BJ)": 102.2, "ωB97M-V in C-PCM": 83.8}, {"member": "Si(OSiH₃)₂(SiH₃)–H", "ωB97M-V": 82.8, "PBE0-D3(BJ)": 61.4, "r²SCAN-D4": 31.8, "LC-ωPBE-D3(BJ)": 102.0, "ωB97M-V in C-PCM": 89.4}, {"member": "Si(OSiH₃)₃–H", "ωB97M-V": 91.0, "PBE0-D3(BJ)": 75.3, "r²SCAN-D4": 59.7, "LC-ωPBE-D3(BJ)": 109.7, "ωB97M-V in C-PCM": 92.7}], "agreement": {"margin": 4.0, "all methods": {"on_each_member's_sign": {"agree": 4, "disagree": 0}, "on_each_pair's_order": {"agree": 4, "disagree": 1, "too_close_to_tell": 1}}, "PBE0-D3(BJ) against ωB97M-V": {"on_each_member's_sign": {"agree": 4, "disagree": 0}, "on_each_pair's_order": {"agree": 5, "disagree": 0, "too_close_to_tell": 1}, "mean_difference": -18.2, "mean_absolute_difference_as_percent_of_the_mean_size": 18.9, "mean_absolute_difference_in_changes_between_members_as_percent_of_their_mean_size": 13.3}, "r²SCAN-D4 against ωB97M-V": {"on_each_member's_sign": {"agree": 4, "disagree": 0}, "on_each_pair's_order": {"agree": 5, "disagree": 0, "too_close_to_tell": 1}, "mean_difference": -46.0, "mean_absolute_difference_as_percent_of_the_mean_size": 47.9, "mean_absolute_difference_in_changes_between_members_as_percent_of_their_mean_size": 41.8}, "LC-ωPBE-D3(BJ) against ωB97M-V": {"on_each_member's_sign": {"agree": 4, "disagree": 0}, "on_each_pair's_order": {"agree": 5, "disagree": 0, "too_close_to_tell": 1}, "mean_difference": 20.2, "mean_absolute_difference_as_percent_of_the_mean_size": 21.0, "mean_absolute_difference_in_changes_between_members_as_percent_of_their_mean_size": 9.4}, "ωB97M-V in C-PCM against ωB97M-V": {"on_each_member's_sign": {"agree": 4, "disagree": 0}, "on_each_pair's_order": {"agree": 4, "disagree": 0, "too_close_to_tell": 2}, "mean_difference": 2.78, "mean_absolute_difference_as_percent_of_the_mean_size": 2.9, "mean_absolute_difference_in_changes_between_members_as_percent_of_their_mean_size": 11.1}}}]}